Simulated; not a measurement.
{"material": "amorphous Si₆₇Al₃₃ oxide", "family": "silicate, aluminate and oxynitride glasses", "design": {"Al": 33, "Mg": 0, "Sr": 0, "La": 0, "Y": 0, "Sc": 0, "Ta": 0, "Ti": 0, "nitrogen": 0}, "nominal_atomic_percent": {"Si": 23.63, "Al": 11.64, "O": 64.73}, "method": "One small cell of this glass, which a learned potential quenched from the melt. r²SCAN in the DFT code relaxed the atoms without spin, in a cell whose volume the potential had set, and HSE06 was run on the result. A gap lies between a cell's highest filled and lowest empty levels at Γ, so tail and defect states count. The formation energy is from the elements' crystals and O₂ and N₂ molecules, with no correction. The quench is many orders of magnitude faster than any real melt's, and the glass has no hydrogen or pores, so a deposited film may be denser or lighter. This composition may crystallise or unmix when it is really melted.", "check_against_measurements": "None of these values has been checked against measurements.", "atoms_in_the_cell": {"Al": 10, "O": 53, "Si": 19}, "shows_crystalline_order": false, "formation_energy_ev_per_atom": -2.976, "r2scan_gap_ev": 4.793, "hse06_gap_ev": 5.919, "relaxation": {"converged": true, "steps": 6, "energy_change_ev": -0.071, "largest_force_left_ev_per_angstrom": 0.047}, "structure_from_the_learned_potential": {"cubic_cell_side_angstrom": 10.506, "positions_angstrom": {"Al": [[1.588, 4.802, 0.237], [5.613, 1.556, 0.145], [5.39, 2.732, 2.64], [2.505, 2.201, 4.535], [3.135, 7.145, 0.213], [7.497, 1.39, 6.573], [4.879, 4.938, 1.054], [8.117, 4.016, 7.316], [1.781, 7.31, 5.201], [7.985, 9.605, 9.961]], "O": [[5.071, 4.746, 5.624], [6.941, 2.602, 3.365], [0.794, 9.147, 2.037], [5.323, 0.9, 1.765], [9.564, 8.633, 6.0], [1.496, 0.579, 0.439], [3.117, 7.1, 8.971], [9.861, 1.468, 9.755], [1.161, 5.405, 8.95], [7.292, 0.89, 10.167], [4.634, 2.552, 7.055], [9.197, 9.467, 3.475], [8.823, 9.647, 8.425], [1.807, 0.902, 5.411], [2.883, 10.469, 2.578], [2.759, 3.568, 5.539], [10.133, 2.181, 1.682], [8.073, 3.404, 10.424], [8.146, 2.314, 8.023], [0.866, 9.841, 7.445], [3.302, 5.059, 0.369], [4.671, 1.186, 9.3], [6.819, 5.717, 0.551], [7.117, 4.844, 8.491], [3.537, 4.768, 7.801], [7.208, 5.097, 4.192], [5.4, 3.201, 0.87], [4.788, 6.861, 0.952], [8.371, 0.409, 5.501], [2.985, 8.841, 0.566], [6.759, 8.358, 10.167], [1.882, 6.372, 6.603], [7.723, 3.114, 5.822], [5.24, 6.938, 4.148], [9.707, 7.173, 2.21], [7.208, 8.558, 4.829], [5.122, 9.581, 3.658], [1.477, 2.836, 3.335], [10.283, 7.478, 8.189], [0.393, 4.753, 1.946], [8.987, 9.397, 0.824], [9.391, 3.627, 3.786], [4.974, 4.576, 2.898], [2.346, 8.866, 5.493], [6.11, 0.551, 7.133], [9.565, 4.961, 7.353], [1.292, 3.147, 10.427], [4.195, 1.788, 3.753], [3.446, 0.091, 7.244], [6.762, 7.915, 2.28], [1.349, 6.629, 3.697], [9.226, 5.718, 9.869], [1.494, 6.589, 0.915]], "Si": [[6.34, 7.357, 0.819], [5.591, 5.361, 4.242], [9.725, 8.827, 2.1], [0.511, 1.834, 0.338], [7.787, 4.945, 9.951], [4.381, 0.309, 2.962], [10.129, 5.92, 8.506], [2.104, 10.188, 6.396], [3.967, 3.903, 6.505], [4.68, 1.045, 7.699], [2.042, 9.852, 1.329], [8.375, 2.018, 9.625], [8.584, 9.431, 4.957], [0.614, 6.387, 2.289], [2.505, 5.988, 8.023], [6.085, 8.268, 3.728], [7.848, 3.585, 4.225], [0.091, 3.303, 2.754], [9.995, 8.961, 7.555]]}}, "structure_relaxed_by_dft": {"cubic_cell_side_angstrom": 10.506, "positions_angstrom": {"Al": [[1.581, 4.789, 0.233], [5.589, 1.544, 0.142], [5.399, 2.712, 2.644], [2.496, 2.221, 4.549], [3.131, 7.141, 0.203], [7.501, 1.383, 6.59], [4.867, 4.93, 1.06], [8.112, 4.032, 7.319], [1.78, 7.312, 5.186], [8.001, 9.601, 9.974]], "O": [[5.104, 4.72, 5.629], [6.959, 2.601, 3.364], [0.812, 9.095, 2.067], [5.321, 0.896, 1.773], [9.535, 8.626, 6.015], [1.453, 0.539, 0.432], [3.098, 7.116, 8.964], [9.851, 1.476, 9.761], [1.163, 5.391, 8.933], [7.288, 0.898, 10.163], [4.603, 2.541, 7.059], [9.216, 9.472, 3.499], [8.833, 9.647, 8.439], [1.816, 0.918, 5.423], [2.85, 0.022, 2.562], [2.773, 3.61, 5.517], [10.132, 2.18, 1.693], [8.085, 3.419, 10.427], [8.138, 2.328, 8.035], [0.866, 9.84, 7.424], [3.297, 5.062, 0.356], [4.654, 1.169, 9.301], [6.846, 5.72, 0.551], [7.102, 4.844, 8.493], [3.555, 4.797, 7.788], [7.23, 5.097, 4.189], [5.392, 3.193, 0.874], [4.8, 6.835, 0.945], [8.396, 0.428, 5.512], [3.01, 8.836, 0.604], [6.771, 8.352, 10.173], [1.873, 6.381, 6.594], [7.706, 3.126, 5.827], [5.252, 6.928, 4.166], [9.697, 7.173, 2.215], [7.184, 8.607, 4.828], [5.062, 9.544, 3.633], [1.502, 2.848, 3.307], [10.291, 7.491, 8.197], [0.377, 4.752, 1.943], [9.001, 9.415, 0.845], [9.418, 3.608, 3.823], [4.992, 4.569, 2.904], [2.332, 8.875, 5.451], [6.111, 0.553, 7.134], [9.554, 4.982, 7.32], [1.297, 3.13, 10.434], [4.201, 1.778, 3.758], [3.464, 0.057, 7.231], [6.75, 7.924, 2.283], [1.357, 6.62, 3.681], [9.234, 5.72, 9.838], [1.482, 6.579, 0.902]], "Si": [[6.344, 7.353, 0.819], [5.613, 5.352, 4.249], [9.729, 8.827, 2.12], [0.502, 1.826, 0.347], [7.798, 4.957, 9.935], [4.353, 0.308, 2.953], [10.142, 5.925, 8.48], [2.114, 10.185, 6.387], [3.966, 3.904, 6.505], [4.672, 1.032, 7.695], [2.034, 9.838, 1.335], [8.372, 2.03, 9.635], [8.58, 9.443, 4.972], [0.606, 6.39, 2.278], [2.508, 5.999, 8.015], [6.07, 8.274, 3.73], [7.86, 3.581, 4.227], [0.102, 3.299, 2.76], [10.004, 8.969, 7.556]]}}, "run_times": ["a learned potential's quench at 7 K/ps in LAMMPS, 4 melts to a run, 4 runs (397 atoms): 6,862 to 6,905 s each on 4 vCPUs (AMD EPYC).", "a learned potential's quench of 6 small cells in LAMMPS (82 atoms): 236 s on 4 vCPUs (AMD EPYC).", "r²SCAN relaxation, 6 runs (77 to 82 atoms): 14 to 37 s each on 16 vCPUs (AMD EPYC, Intel Xeon).", "r²SCAN single point, 6 runs (77 to 82 atoms): 8 to 21 s each on 16 vCPUs (AMD EPYC, Intel Xeon).", "HSE06 single point, 6 runs (77 to 82 atoms): 16 to 22 s each on 16 vCPUs (AMD EPYC, Intel Xeon)."]}